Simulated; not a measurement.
{"property": "wetting of a surface by a metal: the energies of its first pseudomorphic layers", "metal": "Re", "substrate": "Mo(110)", "series": ["Whole layers on Mo(110), by the metal", "Whole layers of Re, by the substrate"], "slab": "The slab was cut from the bulk crystal, and its lowest 2 atoms are held. Its cell has 8 atoms.", "method": "Plane-wave PAW DFT, with a dipole correction, a 17×15 k-mesh and 0.15 eV of Gaussian smearing, from which the energies are extrapolated to none. r²SCAN+rVV10 (cutoff 450 eV) chose the structures. PBEsol (420 eV), rev-vdW-DF2 (420 eV) and RPBE (420 eV) relaxed those again wherever they give a value, with no wider search. Each of these has its own lattice constant. In the DFT code each final energy had a search for lower electronic states with collinear spins, which doesn't try every magnetic order. There is no spin–orbit, zero-point or thermal term, and no vibrations were calculated. The free atom is in each method's lowest state, which needn't be the real atom's.", "search": "Each layer has one atom in the face's smallest cell. It was relaxed from each deep hollow of the best stack so far. Each method then relaxed the best again from a shifted start with no symmetry, while the other places may be saddles. The buried layer began as the first, with its atom and the substrate's top one swapped. The face's smallest cell allows nothing with a longer period, such as a slightly denser or looser layer, a dislocation, a ripple, or an alloy or antiferromagnetic order within a layer, any of which could lie lower. The clean face is unreconstructed too, which favours wetting where the real one reconstructs.", "definitions": "A layer's energy is the best stack's with it less the best without it, for each atom, over the unstrained bulk metal. If the first is negative, a whole layer is lower than large islands on this bare surface, so the metal wets it in equilibrium. If it's positive, this pseudomorphic layer alone doesn't wet.", "known_errors": "This method missed our own mark against measurements. In r²SCAN+rVV10 the first layer's sign gave the observed growth in 29 of 35 pairs, and wrongly said 'wets' in 1 and 'does not wet' in 5, while guessing that metals alone are wetted gets 29. Most of the latter misses are cobalt's. Real growth needn't be in equilibrium, and no nitride or carbide was among those pairs. On twelve of their own faces, metals' layers, which should be zero, were within 0.04 eV of it (about 1% of their cohesive energies). The smallest cell can hold a layer that isn't stable. Growing a stack layer by layer can miss a lower one. ", "layers'_energies_over_the_bulk_metal_eV": {"layer 1": {"r²SCAN+rVV10": 0.19, "PBEsol": 0.22, "rev-vdW-DF2": 0.2, "RPBE": 0.19}, "layer 2": {"r²SCAN+rVV10": 0.19, "PBEsol": 0.21, "rev-vdW-DF2": 0.2, "RPBE": 0.19}, "layer 3": {"r²SCAN+rVV10": 0.21, "PBEsol": 0.22, "rev-vdW-DF2": 0.22, "RPBE": 0.22}}, "agreement_on_the_sign": {"layer 1": "all 4 methods agree", "layer 2": "all 4 methods agree", "layer 3": "all 4 methods agree"}, "first_layer's_change_of_the_surface_energy_J_per_m2": {"r²SCAN+rVV10": 0.44, "PBEsol": 0.51, "rev-vdW-DF2": 0.45, "RPBE": 0.42}, "first_layer's_binding_against_free_atoms_eV": {"r²SCAN+rVV10": 7.77, "PBEsol": 8.57, "rev-vdW-DF2": 7.88, "RPBE": 6.86}, "first_layer_buried_under_the_substrate's_top_layer_over_lying_on_it_eV": {"r²SCAN+rVV10": 0.05, "PBEsol": 0.08, "rev-vdW-DF2": 0.09, "RPBE": 0.09}, "free_atom's_unpaired_electrons": {"r²SCAN+rVV10": 5.0, "PBEsol": 5.0, "rev-vdW-DF2": 5.0, "RPBE": 5.0}, "bulk_metal_cohesive_energy_eV": {"r²SCAN+rVV10": 7.96, "PBEsol": 8.79, "rev-vdW-DF2": 8.08, "RPBE": 7.04}, "in_r²SCAN+rVV10": {"surface_cell_ang": [[2.722, 0.0], [1.815, 2.566]], "bulk_metal": "hcp, with a = 2.752 Å and c = 4.453 Å", "principal_strains_of_the_layers_percent": {"against its own hcp (0001)": [14.2, -6.7], "against bcc (110) at the same volume per atom": [2.1, 2.1]}, "clean_slab": {"work_function_eV": 4.72}, "with 1 layer": {"neighbours_beneath_from_the_first_layer_up": ["2 Mo at 2.61 Å, 1 Mo at 3.04 Å and 1 Mo at 3.05 Å, and straight above Mo at a depth of 4.33 Å"], "bader_charges_from_the_first_layer_up_e": [-0.28], "Hirshfeld_moments_from_the_first_layer_up_muB": [0.0], "top_layer's_d_band_centre_within_-10_to_8_eV_of_the_Fermi_level_eV": -0.94, "work_function_eV": 5.07, "atoms_ang": ["Mo 0.000 0.000 2.000", "Mo 0.907 1.283 4.223", "Mo -0.001 0.000 6.448", "Mo 0.906 1.284 8.672", "Mo -0.002 0.000 10.899", "Mo 0.905 1.284 13.118", "Mo -0.004 0.001 15.343", "Mo 0.902 1.285 17.591", "Re 1.808 2.570 19.674"]}, "with 2 layers": {"neighbours_beneath_from_the_first_layer_up": ["2 Mo at 2.70 Å, 1 Mo at 3.11 Å and 1 Mo at 3.13 Å, and straight above Mo at a depth of 4.42 Å", "1 Re at 2.59 Å and 2 Re at 2.64 Å"], "bader_charges_from_the_first_layer_up_e": [-0.11, -0.08], "Hirshfeld_moments_from_the_first_layer_up_muB": [0.0, 0.0], "top_layer's_d_band_centre_within_-10_to_8_eV_of_the_Fermi_level_eV": -0.69, "work_function_eV": 4.93, "atoms_ang": ["Mo 0.000 0.000 2.000", "Mo 0.907 1.283 4.223", "Mo 0.000 -0.001 6.448", "Mo 0.908 1.281 8.673", "Mo 0.002 -0.003 10.897", "Mo 0.912 1.279 13.121", "Mo 0.004 -0.002 15.343", "Mo 0.895 1.296 17.571", "Re 1.811 2.573 19.760", "Re 3.227 3.497 21.792"]}, "with 3 layers": {"neighbours_beneath_from_the_first_layer_up": ["2 Mo at 2.70 Å, 1 Mo at 3.11 Å and 1 Mo at 3.14 Å, and straight above Mo at a depth of 4.41 Å", "2 Re at 2.69 Å and 1 Re at 2.82 Å", "1 Re at 2.62 Å and 2 Re at 2.64 Å"], "bader_charges_from_the_first_layer_up_e": [-0.24, 0.1, -0.08], "Hirshfeld_moments_from_the_first_layer_up_muB": [0.0, 0.0, 0.0], "top_layer's_d_band_centre_within_-10_to_8_eV_of_the_Fermi_level_eV": -0.71, "work_function_eV": 4.95, "atoms_ang": ["Mo 0.000 0.000 2.000", "Mo 0.907 1.283 4.223", "Mo 0.001 -0.001 6.448", "Mo 0.908 1.281 8.674", "Mo 0.002 -0.004 10.899", "Mo 0.910 1.278 13.120", "Mo 0.000 -0.004 15.348", "Mo 0.899 1.285 17.566", "Re 1.824 2.556 19.758", "Re 3.046 3.613 21.905", "Re 6.208 5.231 23.949"]}, "with the buried layer": {"top_atoms_ang": ["Mo 0.907 1.290 13.121", "Mo -0.001 0.007 15.349", "Re 0.907 1.290 17.560", "Mo 1.814 2.573 19.646"]}}, "run_times": ["r²SCAN+rVV10 relaxation of a bulk metal in the DFT code, 2 runs (1 to 2 atoms): 9 to 15 s each on 8 vCPUs (AMD EPYC).", "r²SCAN+rVV10 relaxation of a clean slab (8 atoms): 81 s on 16 vCPUs (AMD EPYC).", "r²SCAN+rVV10 relaxation of whole layers, with the search for lower states, in the DFT code, 9 runs (9 to 11 atoms): 226 to 435 s each on 8 vCPUs (AMD EPYC, Intel Xeon).", "r²SCAN+rVV10 relaxation of whole layers from a shifted start, with no symmetry, in the DFT code, 4 runs (9 to 11 atoms): 54 to 108 s each on 8 vCPUs (AMD EPYC).", "PBEsol relaxation of a bulk metal in the DFT code, 2 runs (1 to 2 atoms): 7 to 9 s each on 8 vCPUs (AMD EPYC).", "PBEsol relaxation of a clean slab (8 atoms): 17 s on 16 vCPUs (AMD EPYC).", "PBEsol relaxation of whole layers, with the search for lower states, in the DFT code, 4 runs (9 to 11 atoms): 92 to 133 s each on 8 vCPUs (AMD EPYC).", "PBEsol relaxation of whole layers from a shifted start, with no symmetry, in the DFT code, 4 runs (9 to 11 atoms): 39 to 71 s each on 8 vCPUs (AMD EPYC).", "rev-vdW-DF2 relaxation of a bulk metal in the DFT code, 2 runs (1 to 2 atoms): 7 to 11 s each on 8 vCPUs (AMD EPYC).", "rev-vdW-DF2 relaxation of a clean slab (8 atoms): 16 s on 16 vCPUs (AMD EPYC).", "rev-vdW-DF2 relaxation of whole layers, with the search for lower states, in the DFT code, 4 runs (9 to 11 atoms): 105 to 230 s each on 8 vCPUs (AMD EPYC).", "rev-vdW-DF2 relaxation of whole layers from a shifted start, with no symmetry, in the DFT code, 4 runs (9 to 11 atoms): 47 to 77 s each on 8 vCPUs (AMD EPYC).", "RPBE relaxation of a bulk metal in the DFT code, 2 runs (1 to 2 atoms): 7 to 8 s each on 8 vCPUs (AMD EPYC).", "RPBE relaxation of a clean slab (8 atoms): 15 s on 16 vCPUs (AMD EPYC).", "RPBE relaxation of whole layers, with the search for lower states, in the DFT code, 4 runs (9 to 11 atoms): 112 to 171 s each on 8 vCPUs (AMD EPYC).", "RPBE relaxation of whole layers from a shifted start, with no symmetry, in the DFT code, 4 runs (9 to 11 atoms): 48 to 84 s each on 8 vCPUs (AMD EPYC).", "r²SCAN+rVV10 single point of a clean slab, with the search for lower states, in the DFT code (8 atoms): 79 s on 16 vCPUs (AMD EPYC).", "r²SCAN+rVV10 states of a free atom in the DFT code (1 atoms): 34 s on 8 vCPUs (AMD EPYC).", "PBEsol single point of a clean slab, with the search for lower states, in the DFT code (8 atoms): 32 s on 16 vCPUs (AMD EPYC).", "PBEsol states of a free atom in the DFT code (1 atoms): 11 s on 8 vCPUs (AMD EPYC).", "rev-vdW-DF2 single point of a clean slab, with the search for lower states, in the DFT code (8 atoms): 39 s on 16 vCPUs (AMD EPYC).", "rev-vdW-DF2 states of a free atom in the DFT code (1 atoms): 17 s on 8 vCPUs (AMD EPYC).", "RPBE single point of a clean slab, with the search for lower states, in the DFT code (8 atoms): 37 s on 16 vCPUs (AMD EPYC).", "RPBE states of a free atom in the DFT code (1 atoms): 10 s on 8 vCPUs (AMD EPYC)."]}